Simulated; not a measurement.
{"formula": "MgPdGa2", "space_group": "Cmcm", "property": "Bader charges", "method": {"name": "r²SCAN, with Bader's analysis of the density", "program": "our DFT code", "known_error": "In our tests on over 100 crystals, our DFT code's and VASP's mean charges of an element differed by 0.01 e in the median, and by about 0.3 e at most, in perchlorates, where our DFT code's match a calculation with all the electrons."}, "notes": ["A Bader charge is not an oxidation state: in a salt it's usually smaller, and in an alloy it also counts how the atoms share the space.", "Our own script averages the atoms' charges, and gives any maximum of the density on a bond between two like atoms of a non-metal or metalloid to those atoms.", "Electrons between the atoms, as in an electride, count as an atom's unless the density has a maximum there."], "structure": {"cell": {"a": 4.035, "b": 9.226, "c": 7.269}, "sites": [["Mg", "4c", 0, 0.0728, 0.25], ["Pd", "4c", 0, 0.7853, 0.25], ["Ga", "8f", 0, 0.3631, 0.0521]], "relaxed_in": "r²SCAN", "starting_structure": "a guess, made by putting other elements into a known structure and scaling its cell"}, "values": {"mean_charges_e": {"Mg": 1.6, "Pd": -1.48, "Ga": -0.06}, "mean_basin_volumes_Å3": {"Mg": 6.5, "Pd": 23.9, "Ga": 18.6}}, "ground_state": {"method": "r²SCAN", "program": "our DFT code", "energy_above_hull_meV_per_atom": 0, "magnetic_order": "none"}, "run_times": {"this_property": ["Our DFT code, r²SCAN single point with Bader charges (8 atoms, 800 k-points): 42 s on 4 vCPUs (AMD EPYC)."]}}